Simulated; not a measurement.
{"series": "On GaF₃(01-12) at its fivefold site, one Ga atom takes one CH₃CN after another", "what_changes": "their number", "about": "These values are gathered from the members' own records, and the series may have further members that aren't given here. A pair of members is compared in the methods that have both. The methods disagree on it if two put it in opposite orders, each by more than any stated margin, and it's otherwise too close to tell if one is within that margin. Signs are counted likewise. A percentage is null where the mean size is within the margin. Agreement between methods doesn't show that they're right.", "quantities": [{"quantity": "the energy of the whole removal from this site, in eV", "methods_and_checks": ["A model of a step in thermal atomic layer etching. Materials and reagents are varied systematically, so this pair needn't be a known or workable etch. Each value is the energy of its equation's right side less the left, so a large positive one is a very unfavourable step. What isn't in square brackets is a gas. Each gas is the one written molecule, though some would condense or form dimers, as those of Al and Ga do strongly. Plane-wave PAW DFT, with no zero-point terms. Learned potentials proposed the structures, r²SCAN+rVV10 converged them, and any other method is a single point on those. RPBE has no dispersion term, so can put a state that dispersion binds, as it does a large adsorbed molecule, far too high. This sort of step hasn't been checked against measurements on surfaces. With two or more ligands on the atom, one search alone can miss a far lower form. "], "members": [{"member": "1", "note": "[surface] + CH₃CN → [vacancy] + GaF₃(CH₃CN). In r²SCAN+rVV10 the vacancy can heal by 1.1 eV.", "r²SCAN+rVV10": 3.49, "HSE06-D3(BJ)": 3.03, "rev-vdW-DF2": 2.64, "RPBE": 1.41, "ωB97M-V": 3.35}, {"member": "2", "note": "[surface] + 2 CH₃CN → [vacancy] + GaF₃(CH₃CN)₂. In r²SCAN+rVV10 the vacancy can heal by 1.1 eV.", "r²SCAN+rVV10": 3.03, "HSE06-D3(BJ)": 2.65, "rev-vdW-DF2": 2.3, "RPBE": 1.27, "ωB97M-V": 2.94}], "agreement": {"margin": 0.03, "all methods but RPBE": {"on_each_member's_sign": {"agree": 2, "disagree": 0}, "on_each_pair's_order": {"agree": 1, "disagree": 0}}, "all methods": {"on_each_member's_sign": {"agree": 2, "disagree": 0}, "on_each_pair's_order": {"agree": 1, "disagree": 0}}, "HSE06-D3(BJ) against r²SCAN+rVV10": {"on_each_member's_sign": {"agree": 2, "disagree": 0}, "on_each_pair's_order": {"agree": 1, "disagree": 0}, "mean_difference": -0.42, "mean_absolute_difference_as_percent_of_the_mean_size": 12.9, "mean_absolute_difference_in_changes_between_members_as_percent_of_their_mean_size": 17.4}, "rev-vdW-DF2 against r²SCAN+rVV10": {"on_each_member's_sign": {"agree": 2, "disagree": 0}, "on_each_pair's_order": {"agree": 1, "disagree": 0}, "mean_difference": -0.79, "mean_absolute_difference_as_percent_of_the_mean_size": 24.2, "mean_absolute_difference_in_changes_between_members_as_percent_of_their_mean_size": 26.1}, "ωB97M-V against r²SCAN+rVV10": {"on_each_member's_sign": {"agree": 2, "disagree": 0}, "on_each_pair's_order": {"agree": 1, "disagree": 0}, "mean_difference": -0.115, "mean_absolute_difference_as_percent_of_the_mean_size": 3.5, "mean_absolute_difference_in_changes_between_members_as_percent_of_their_mean_size": 10.9}, "RPBE against r²SCAN+rVV10": {"on_each_member's_sign": {"agree": 2, "disagree": 0}, "on_each_pair's_order": {"agree": 1, "disagree": 0}, "mean_difference": -1.92, "mean_absolute_difference_as_percent_of_the_mean_size": 58.9, "mean_absolute_difference_in_changes_between_members_as_percent_of_their_mean_size": 69.6}}}, {"quantity": "the energy of the whole removal from the bulk crystal, in eV", "methods_and_checks": ["A model of a step in thermal atomic layer etching. Materials and reagents are varied systematically, so this pair needn't be a known or workable etch. Each value is the energy of its equation's right side less the left, so a large positive one is a very unfavourable step. What isn't in square brackets is a gas. Each gas is the one written molecule, though some would condense or form dimers, as those of Al and Ga do strongly. Plane-wave PAW DFT, with no zero-point terms. Learned potentials proposed the structures, r²SCAN+rVV10 converged them, and any other method is a single point on those. RPBE has no dispersion term, so can put a state that dispersion binds, as it does a large adsorbed molecule, far too high. This sort of step hasn't been checked against measurements on surfaces. With two or more ligands on the atom, one search alone can miss a far lower form. "], "members": [{"member": "1", "note": "[Ga's share of the crystal] + CH₃CN → GaF₃(CH₃CN).", "r²SCAN+rVV10": 1.66, "HSE06-D3(BJ)": 1.33, "rev-vdW-DF2": 1.12, "RPBE": 0.27, "ωB97M-V": 1.55}, {"member": "2", "note": "[Ga's share of the crystal] + 2 CH₃CN → GaF₃(CH₃CN)₂.", "r²SCAN+rVV10": 1.2, "HSE06-D3(BJ)": 0.95, "rev-vdW-DF2": 0.78, "RPBE": 0.13, "ωB97M-V": 1.14}], "agreement": {"margin": 0.03, "all methods but RPBE": {"on_each_member's_sign": {"agree": 2, "disagree": 0}, "on_each_pair's_order": {"agree": 1, "disagree": 0}}, "all methods": {"on_each_member's_sign": {"agree": 2, "disagree": 0}, "on_each_pair's_order": {"agree": 1, "disagree": 0}}, "HSE06-D3(BJ) against r²SCAN+rVV10": {"on_each_member's_sign": {"agree": 2, "disagree": 0}, "on_each_pair's_order": {"agree": 1, "disagree": 0}, "mean_difference": -0.29, "mean_absolute_difference_as_percent_of_the_mean_size": 20.3, "mean_absolute_difference_in_changes_between_members_as_percent_of_their_mean_size": 17.4}, "rev-vdW-DF2 against r²SCAN+rVV10": {"on_each_member's_sign": {"agree": 2, "disagree": 0}, "on_each_pair's_order": {"agree": 1, "disagree": 0}, "mean_difference": -0.48, "mean_absolute_difference_as_percent_of_the_mean_size": 33.6, "mean_absolute_difference_in_changes_between_members_as_percent_of_their_mean_size": 26.1}, "ωB97M-V against r²SCAN+rVV10": {"on_each_member's_sign": {"agree": 2, "disagree": 0}, "on_each_pair's_order": {"agree": 1, "disagree": 0}, "mean_difference": -0.085, "mean_absolute_difference_as_percent_of_the_mean_size": 5.9, "mean_absolute_difference_in_changes_between_members_as_percent_of_their_mean_size": 10.9}, "RPBE against r²SCAN+rVV10": {"on_each_member's_sign": {"agree": 2, "disagree": 0}, "on_each_pair's_order": {"agree": 1, "disagree": 0}, "mean_difference": -1.23, "mean_absolute_difference_as_percent_of_the_mean_size": 86.0, "mean_absolute_difference_in_changes_between_members_as_percent_of_their_mean_size": 69.6}}}]}